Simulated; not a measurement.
{"material": "I4/mmm Sr₄As₂O(001) on Pbam Pb₃O₄(100)", "family": "junctions of semiconductors and insulators", "design": {"substrate": "Pb3O4", "film": "Sr4As2O", "fit": 1}, "method": "One abrupt interface between two stoichiometric slabs in vacuum, at 0 K, with the film strained to the substrate. Indices are on the axes of each space group's standard setting. Each crystal was relaxed beforehand in r²SCAN+rVV10 in VASP. The learned potential PET-MAD ranked its faces and endings, and with D3 chose the arrangement, and but for magnetic metals and some other magnets set the film's thinning and inner displacements and each slab's far face, which DFT holds as they are. r²SCAN+rVV10 in our DFT code (PAW, 480 eV, dipole correction) relaxed up to 6 Å on each side of the interface, and the same atoms of each slab alone, for up to three pairs of endings. The values are those of the pair with the highest work of separation less the cost of its two cuts, which is the potential's less what the bare slabs gain in DFT. Band edges are those of the unstrained bulk crystals in HSE06, plus any spin–orbit shift from r²SCAN in VASP, lined up by the atoms' potentials in each slab's middle, and followed to the interface along any field there.", "check_against_measurements": {"summary": "The valence offsets were compared with published measurements on 103 pairs, whatever face was measured, and the conduction offsets on 40, many of them derived from measured gaps. They were 0.91 and 0.93 eV off (root mean square). Half of the valence offsets were within 0.38 eV, but 19 missed by over 1 eV, and the worst by 3.9 eV. Sorted afterwards, those with a face that is said to be made neutral by a partly filled plane, or with a warning of a field, did no better than predicting no change, and those with a gap of over 6 eV were about 1.2 eV off. The work and the dipole are unchecked. About a fifth of the library was added after this comparison: most of its magnets, ordered alloys and semimetals, every crystal of over 24 atoms, and those with Pr, Nd or a noble gas.", "properties": {"valence offset": {"bar": "missed, with a mean error in a change of 0.92 eV, against a bar of 0.35 and 1.76 for predicting no change", "least_change_taken_as_resolved": "0.95 eV"}, "conduction offset": {"bar": "missed, with a mean error in a change of 0.70 eV, against a bar of 0.35 and 1.42 for predicting no change", "least_change_taken_as_resolved": "0.95 eV"}}}, "known_limit": "Our DFT code often warns that a k-mesh, which is shifted off Γ, lacks the crystal's symmetry. For 107 bulk crystals with that warning, the HSE06 gaps were within 0.1 eV of VASP's. Its effect on the slabs is untested.", "warnings": ["Nothing tests how far the two crystals would react in time, or whether this interface could be grown. Other faces, endings or oxygen contents can give very different values."], "caution": "Some of these results are doubtful; see the notes after them.", "substrate": {"formula": "Pb3O4", "space_group": "Pbam", "lattice_lengths_A": [6.808, 9.883, 3.439], "face": "(100)", "cells_in_the_ending": 1, "outer_planes_before_relaxing": "O₂, Pb₃ at 1.1 Å, O₂ at 2.2 Å", "on_the_relaxed_bare_face": "each element's outermost atom lies at a depth of 0.0 Å for O and 0.9 Å for Pb", "hse06_gap_eV": 1.74, "r2scan_rvv10_gap_without_spin_orbit_coupling_eV": 1.23, "spin_orbit_coupling_included": true, "bare_ionisation_energy_eV": 6.44, "bare_electron_affinity_eV": 4.7}, "film": {"formula": "Sr4As2O", "space_group": "I4/mmm", "lattice_lengths_A": [4.839, 4.839, 16.302], "face": "(001)", "cells_in_the_ending": 1, "outer_planes_before_relaxing": "Sr, As at 0.6 Å, Sr₂O at 2.8 Å", "on_the_relaxed_bare_face": "each element's outermost atom lies at a depth of 0.0 Å for Sr, 0.5 Å for As and 2.6 Å for O", "note": "The lattice lengths are the unstrained crystal's, and the bare levels the strained film's.", "hse06_gap_eV": 1.75, "r2scan_rvv10_gap_without_spin_orbit_coupling_eV": 1.52, "spin_orbit_coupling_included": true, "bare_ionisation_energy_eV": 3.62, "bare_electron_affinity_eV": 1.88}, "fit": "3 cells of Sr₄As₂O(001) on 2 of Pb₃O₄(100), with [1-10] along [001], in 68.0 Å² and 161 atoms; the film is strained by +0.5% and −3.7% in the plane and +0.9% along its normal", "values": {"valence_offset_eV": 1.86, "conduction_offset_eV": 1.86, "work_of_separation_J_per_m2": 0.9, "shortest_distance_across_A": 2.45, "interface_dipole_eV": -0.96, "alignment": "a broken gap (type III), with the lower conduction edge in Pb₃O₄ and the higher valence edge in Sr₄As₂O"}, "standard_errors": {"valence_offset_eV": 0.2, "conduction_offset_eV": 0.2, "interface_dipole_eV": 0.2}, "definitions": {"valence_offset_eV": "The film's valence edge less the substrate's.", "conduction_offset_eV": "The film's conduction edge less the substrate's.", "work_of_separation_J_per_m2": "The energy to part the interface into two relaxed slabs, with the film still strained.", "shortest_distance_across_A": "The shortest distance between an atom of the substrate and one of the film.", "interface_dipole_eV": "How far joining raises the film's levels against the substrate's, from where a common vacuum level puts them.", "standard_errors": "Rough allowances for tied endings, a field in a slab, charge in r²SCAN's bands or a semimetal's gap on the k-mesh. They aren't statistical, and leave out the method's own error."}, "search": ["the learned potential PET-MAD, with D3's dispersion, relaxed 32 placings, and has a work of separation of 1.20 J/m² for this one", "Pb₃O₄ ends, before relaxing and in one cell of its face, in O₂, Pb₃ at 1.1 Å, O₂ at 2.2 Å", "Sr₄As₂O ends, before relaxing and in one cell of its face, in Sr, As at 0.6 Å, Sr₂O at 2.8 Å"], "other_endings": [], "bonding": "shortest distance across 2.45 Å (Sr–O, the film's atom first); contacts within 1.17 times their covalent radii and 0.7 Å of both atoms' shortest: Sr–O 8.8 per nm² at 2.45–2.73 Å, As–Pb 1.5 per nm² at 2.80 Å", "structure": {"cell_A": [[-6.878, 0.0, 0.0], [-3.439, -9.883, 0.0], [0.0, 0.0, 60.48]], "symbols": "O O Pb Pb Pb O O O O Pb Pb Pb O O O O Pb Pb Pb O O O O Pb Pb Pb O O O O Pb Pb Pb O O O O Pb Pb Pb O O O O Pb Pb Pb O O O O Pb Pb Pb O O O O Pb Pb Pb O O O O Pb Pb Pb O O O O Pb Pb Pb O O O O Pb Pb Pb O O O O Pb Pb Pb O O O O Pb Pb Pb O O Sr As Sr Sr O As Sr Sr As Sr Sr O As Sr Sr As Sr Sr O As Sr Sr As Sr Sr O As Sr Sr As Sr Sr O As Sr Sr As Sr Sr O As Sr Sr As Sr Sr O As Sr Sr As Sr Sr O As Sr Sr As Sr Sr O As Sr", "substrate_atoms": 98, "positions_from_the_learned_potential_A": [[-5.15, -8.88, 6.58], [-6.88, -1.88, 6.61], [-5.16, -6.78, 7.63], [-6.88, -9.83, 7.5], [-5.16, -2.94, 7.59], [-6.88, -7.9, 8.63], [-5.16, -0.9, 8.68], [-5.16, -5.84, 9.87], [-6.88, -3.04, 9.96], [-5.16, -8.05, 10.96], [-6.88, -4.93, 10.99], [-5.16, -1.83, 10.99], [-6.88, -6.85, 11.99], [-5.16, -4.05, 12.09], [-5.16, -8.99, 13.28], [-6.88, -1.91, 13.37], [-5.16, -6.79, 14.33], [-3.44, 0.0, 14.39], [-5.16, -3.09, 14.44], [-6.88, -7.97, 15.4], [-5.16, -0.89, 15.49], [-5.16, -5.83, 16.68], [-6.88, -3.03, 16.78], [-5.16, -8.04, 17.74], [-6.88, -4.94, 17.79], [-5.16, -1.85, 17.84], [-6.88, -6.85, 18.8], [-5.16, -4.05, 18.9], [-5.16, -8.99, 20.09], [-6.88, -1.91, 20.18], [-5.16, -6.79, 21.14], [-3.44, 0.0, 21.19], [-5.16, -3.09, 21.25], [-6.88, -7.97, 22.2], [-5.16, -0.89, 22.3], [-5.16, -5.83, 23.49], [-6.88, -3.03, 23.59], [-5.16, -8.11, 24.99], [-6.87, -4.95, 24.57], [-5.16, -1.8, 24.54], [-7.0, -6.87, 25.68], [-5.16, -4.07, 25.71], [-5.16, -9.14, 27.04], [-6.88, -2.01, 27.04], [-5.21, -6.8, 29.52], [-3.44, -0.09, 28.14], [-5.16, -3.25, 27.82], [-6.77, -8.42, 29.64], [-5.15, -1.15, 29.16], [-8.59, -8.88, 6.58], [-3.44, -1.88, 6.61], [-8.6, -6.78, 7.63], [-3.44, -9.83, 7.5], [-1.72, -2.94, 7.59], [-3.44, -7.9, 8.63], [-1.72, -0.9, 8.68], [-8.6, -5.84, 9.87], [-3.44, -3.04, 9.96], [-8.59, -8.05, 10.96], [-3.44, -4.93, 10.99], [-1.72, -1.83, 10.99], [-3.44, -6.85, 11.99], [-1.72, -4.05, 12.09], [-8.6, -8.99, 13.28], [-3.44, -1.91, 13.37], [-8.6, -6.79, 14.33], [0.0, 0.0, 14.39], [-1.72, -3.09, 14.44], [-3.44, -7.97, 15.4], [-1.72, -0.89, 15.49], [-8.6, -5.83, 16.68], [-3.44, -3.03, 16.78], [-8.6, -8.04, 17.74], [-3.44, -4.94, 17.79], [-1.72, -1.85, 17.84], [-3.44, -6.85, 18.8], [-1.72, -4.05, 18.9], [-8.6, -8.99, 20.09], [-3.44, -1.91, 20.18], [-8.6, -6.79, 21.14], [0.0, 0.0, 21.19], [-1.72, -3.09, 21.25], [-3.44, -7.97, 22.2], [-1.72, -0.89, 22.3], [-8.6, -5.83, 23.49], [-3.44, -3.03, 23.59], [-8.6, -8.08, 24.14], [-3.45, -4.95, 24.57], [-1.72, -1.83, 24.58], [-3.32, -6.87, 25.68], [-1.72, -4.19, 25.77], [-8.6, -9.04, 27.05], [-3.42, -2.02, 27.04], [-8.6, -6.79, 27.3], [-6.86, -0.08, 28.16], [-1.71, -3.12, 28.09], [-3.58, -8.36, 29.62], [-1.7, -1.07, 29.19], [-5.39, -3.19, 53.9], [-1.95, -3.2, 53.36], [-7.11, -4.85, 51.14], [-7.11, -1.55, 51.14], [-5.39, -3.2, 51.28], [-1.95, -3.2, 48.85], [-5.39, -3.2, 48.24], [-1.95, -3.2, 45.72], [-5.38, -3.2, 45.11], [-7.11, -1.55, 42.87], [-7.11, -4.85, 42.87], [-1.95, -3.2, 42.87], [-5.39, -3.2, 40.62], [-1.95, -3.2, 40.01], [-5.39, -3.2, 37.49], [-1.94, -3.2, 36.88], [-7.13, -4.83, 34.4], [-7.14, -1.58, 34.69], [-5.39, -3.25, 34.96], [-2.03, -3.03, 32.35], [-5.12, -2.51, 31.24], [-8.83, -6.49, 53.9], [-5.39, -6.5, 53.36], [-3.67, -8.14, 51.14], [-3.67, -4.84, 51.14], [-8.83, -6.49, 51.28], [-5.39, -6.49, 48.85], [-8.83, -6.49, 48.24], [-5.39, -6.49, 45.72], [-8.82, -6.49, 45.11], [-3.67, -4.85, 42.87], [-3.67, -8.14, 42.87], [-5.39, -6.49, 42.87], [-8.83, -6.49, 40.62], [-5.39, -6.49, 40.01], [-8.83, -6.49, 37.49], [-5.38, -6.49, 36.88], [-3.65, -8.13, 34.7], [-3.64, -4.83, 34.45], [-8.81, -6.45, 35.0], [-5.35, -6.59, 32.3], [-8.62, -7.52, 30.96], [-5.39, -9.78, 53.9], [-8.82, -9.79, 53.36], [-3.67, -1.55, 51.14], [-7.11, -8.14, 51.14], [-5.39, -9.79, 51.28], [-8.83, -9.79, 48.85], [-5.39, -9.79, 48.24], [-8.83, -9.79, 45.72], [-5.38, -9.79, 45.11], [-7.11, -8.14, 42.87], [-3.67, -1.55, 42.87], [-8.83, -9.79, 42.87], [-5.39, -9.79, 40.62], [-8.83, -9.79, 40.01], [-5.39, -9.79, 37.49], [-8.82, -9.79, 36.88], [-3.66, -1.56, 34.71], [-7.1, -8.13, 34.68], [-5.38, -9.77, 35.03], [-8.87, -9.83, 32.71], [-5.17, -9.83, 31.37]], "relaxed_positions_A": [[-5.15, -8.88, 6.58], [-6.88, -1.88, 6.61], [-5.16, -6.78, 7.63], [-6.88, -9.83, 7.5], [-5.16, -2.94, 7.59], [-6.88, -7.9, 8.63], [-5.16, -0.9, 8.68], [-5.16, -5.84, 9.87], [-6.88, -3.04, 9.96], [-5.16, -8.05, 10.96], [-6.88, -4.93, 10.99], [-5.16, -1.83, 10.99], [-6.88, -6.85, 11.99], [-5.16, -4.05, 12.09], [-5.16, -8.99, 13.28], [-6.88, -1.91, 13.37], [-5.16, -6.79, 14.33], [-3.44, 0.0, 14.39], [-5.16, -3.09, 14.44], [-6.88, -7.97, 15.4], [-5.16, -0.89, 15.49], [-5.16, -5.83, 16.68], [-6.88, -3.03, 16.78], [-5.16, -8.04, 17.74], [-6.88, -4.94, 17.79], [-5.16, -1.85, 17.84], [-6.88, -6.85, 18.8], [-5.16, -4.05, 18.9], [-5.16, -8.99, 20.09], [-6.88, -1.91, 20.18], [-5.16, -6.79, 21.14], [-3.44, 0.0, 21.19], [-5.16, -3.09, 21.25], [-6.88, -7.97, 22.2], [-5.16, -0.89, 22.3], [-5.16, -5.83, 23.49], [-6.88, -3.03, 23.59], [-5.16, -8.14, 25.05], [-6.86, -4.97, 24.59], [-5.16, -1.84, 24.58], [-7.03, -6.93, 25.72], [-5.16, -4.05, 25.72], [-5.17, -9.14, 27.09], [-6.9, -2.03, 27.07], [-5.21, -6.81, 29.47], [-3.46, -0.1, 28.19], [-5.17, -3.25, 27.85], [-6.79, -8.42, 29.68], [-5.16, -1.19, 29.21], [-8.59, -8.88, 6.58], [-3.44, -1.88, 6.61], [-8.6, -6.78, 7.63], [-3.44, -9.83, 7.5], [-1.72, -2.94, 7.59], [-3.44, -7.9, 8.63], [-1.72, -0.9, 8.68], [-8.6, -5.84, 9.87], [-3.44, -3.04, 9.96], [-8.59, -8.05, 10.96], [-3.44, -4.93, 10.99], [-1.72, -1.83, 10.99], [-3.44, -6.85, 11.99], [-1.72, -4.05, 12.09], [-8.6, -8.99, 13.28], [-3.44, -1.91, 13.37], [-8.6, -6.79, 14.33], [0.0, 0.0, 14.39], [-1.72, -3.09, 14.44], [-3.44, -7.97, 15.4], [-1.72, -0.89, 15.49], [-8.6, -5.83, 16.68], [-3.44, -3.03, 16.78], [-8.6, -8.04, 17.74], [-3.44, -4.94, 17.79], [-1.72, -1.85, 17.84], [-3.44, -6.85, 18.8], [-1.72, -4.05, 18.9], [-8.6, -8.99, 20.09], [-3.44, -1.91, 20.18], [-8.6, -6.79, 21.14], [0.0, 0.0, 21.19], [-1.72, -3.09, 21.25], [-3.44, -7.97, 22.2], [-1.72, -0.89, 22.3], [-8.6, -5.83, 23.49], [-3.44, -3.03, 23.59], [-8.6, -8.07, 24.2], [-3.46, -4.97, 24.59], [-1.72, -1.91, 24.67], [-3.29, -6.93, 25.72], [-1.72, -4.15, 25.76], [-8.61, -9.06, 27.08], [-3.42, -2.04, 27.08], [-8.6, -6.83, 27.36], [-6.87, -0.09, 28.2], [-1.72, -3.13, 28.14], [-3.58, -8.37, 29.67], [-1.72, -1.08, 29.23], [-5.36, -3.19, 53.86], [-1.92, -3.2, 53.31], [-7.08, -4.84, 51.1], [-7.08, -1.54, 51.1], [-5.36, -3.19, 51.24], [-1.92, -3.19, 48.81], [-5.36, -3.19, 48.2], [-1.92, -3.19, 45.68], [-5.36, -3.19, 45.07], [-7.08, -1.54, 42.83], [-7.08, -4.84, 42.83], [-1.92, -3.19, 42.83], [-5.36, -3.19, 40.58], [-1.92, -3.19, 39.97], [-5.36, -3.19, 37.45], [-1.92, -3.19, 36.84], [-7.11, -4.82, 34.4], [-7.1, -1.57, 34.66], [-5.36, -3.23, 34.91], [-1.97, -3.06, 32.3], [-5.18, -2.59, 31.29], [-8.8, -6.48, 53.86], [-5.36, -6.49, 53.31], [-3.64, -8.13, 51.1], [-3.64, -4.84, 51.1], [-8.8, -6.49, 51.24], [-5.36, -6.49, 48.81], [-8.8, -6.48, 48.2], [-5.36, -6.48, 45.68], [-8.8, -6.49, 45.07], [-3.64, -4.84, 42.83], [-3.64, -8.13, 42.83], [-5.36, -6.48, 42.83], [-8.8, -6.49, 40.58], [-5.36, -6.48, 39.97], [-8.8, -6.48, 37.45], [-5.36, -6.49, 36.84], [-3.63, -8.12, 34.65], [-3.63, -4.83, 34.45], [-8.79, -6.46, 34.96], [-5.36, -6.52, 32.25], [-8.62, -7.43, 30.99], [-5.36, -9.77, 53.86], [-8.8, -9.78, 53.31], [-3.64, -1.54, 51.1], [-7.08, -8.13, 51.1], [-5.36, -9.78, 51.24], [-8.8, -9.78, 48.81], [-5.36, -9.78, 48.2], [-8.8, -9.78, 45.68], [-5.36, -9.78, 45.07], [-7.08, -8.13, 42.83], [-3.64, -1.54, 42.83], [-8.8, -9.78, 42.83], [-5.36, -9.78, 40.58], [-8.8, -9.78, 39.97], [-5.36, -9.78, 37.45], [-8.8, -9.78, 36.84], [-3.63, -1.55, 34.67], [-7.08, -8.12, 34.65], [-5.35, -9.76, 34.97], [-8.82, -9.83, 32.67], [-5.19, -9.78, 31.37]], "largest_force_eV_per_A": 0.029}, "notes_on_the_results": {"warnings": ["The slab of Sr₄As₂O carries a field, by which its levels are put 0.43 eV higher at the interface than in its middle. The values are less sure for that.", "In r²SCAN's narrower gaps the two crystals' bands overlap, so charge that passes between them may make the offsets too small.", "The joined cell has rearranged, moving an atom of Pb in Pb₃O₄ by 1.5 Å and an atom of Sr in Sr₄As₂O by 1.2 Å, and another search could end elsewhere.", "The crystals have begun to react or mix, and the values include that. These atoms have lost at least half of their shortest bonds to their own crystal, and are bonded to the other: 1 Sr of Sr₄As₂O (from O to O)."]}, "run_times": ["structure search with the learned potential PET-MAD and D3 (161 atoms): 370 s on 16 vCPUs (Intel Xeon).", "r²SCAN+rVV10 potentials and edges of a bulk crystal in our DFT code, 2 runs (7 to 14 atoms): 8 to 9 s each on 16 vCPUs (AMD EPYC, Intel Xeon).", "HSE06 band edges of a bulk crystal in our DFT code, 2 runs (7 to 14 atoms): 8 to 11 s each on 16 vCPUs (AMD EPYC, Intel Xeon).", "r²SCAN+rVV10 relaxation of a slab in our DFT code, 3 runs (63 to 161 atoms): 134 to 912 s each on 16 vCPUs (Intel Xeon).", "r²SCAN+rVV10 single point of a slab in our DFT code, 3 runs (63 to 161 atoms): 43 to 363 s each on 16 vCPUs (Intel Xeon)."]}